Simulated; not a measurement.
{"material": "F-43m BAs(110) on P3₁21 GeO₂(10-11)", "family": "junctions of semiconductors and insulators", "design": {"substrate": "GeO2 P3_121", "film": "BAs", "fit": 1}, "method": "One abrupt interface between two stoichiometric slabs in vacuum, at 0 K, with the film strained to the substrate. Indices are on the axes of each space group's standard setting. Each crystal was relaxed beforehand in r²SCAN+rVV10 in VASP. The learned potential PET-MAD ranked its faces and endings, and with D3 chose the arrangement, and but for magnetic metals and some other magnets set the film's thinning and inner displacements and each slab's far face, which DFT holds as they are. r²SCAN+rVV10 in our DFT code (PAW, 480 eV, dipole correction) relaxed up to 6 Å on each side of the interface, and the same atoms of each slab alone, for up to three pairs of endings. The values are those of the pair with the highest work of separation less the cost of its two cuts, which is the potential's less what the bare slabs gain in DFT. That pair's bare substrate is then looked up in a table, made once beforehand, of the slabs that this library's calculations relaxed for the same cut of that face. The lowest in the same cell and on the same k-mesh is taken, unless one on another mesh, or in a smaller cell that tiles this one, is clearly lower. Any with more paired anions is passed over. The table's slab is run as it stands, in this cell and on this k-mesh, and here it's 0.21 J/m² lower than the search's own. So the work of separation, the substrate's bare levels and the dipole are that slab's. The bare film is the search's own, and may not be its lowest. The field that carries the joined cell's band edges to the interface is still fitted with the search's own slab. Band edges are those of the unstrained bulk crystals in HSE06, plus any spin–orbit shift, lined up by the atoms' potentials in each slab's middle, and followed to the interface along any field there. The spin–orbit shifts of GeO₂ and BAs are from r²SCAN in VASP. A bare slab's levels follow its field only until a band edge reaches the Fermi level, but the dipole follows it all the way, as the joined cell's levels do.", "check_against_measurements": {"summary": "The valence offsets were compared with published measurements on 103 pairs, whatever face was measured, and the conduction offsets on 40, many of them derived from measured gaps. They were 0.91 and 0.93 eV off (root mean square). Half of the valence offsets were within 0.38 eV, but 19 missed by over 1 eV, and the worst by 3.9 eV. Sorted afterwards, those with a face that is said to be made neutral by a partly filled plane, or with a warning of a field, did no better than predicting no change, and those with a gap of over 6 eV were about 1.2 eV off. The work and the dipole are unchecked. About a fifth of the library was added after this comparison: most of its magnets, ordered alloys and semimetals, every crystal of over 24 atoms, and those with Pr, Nd or a noble gas.", "properties": {"valence offset": {"bar": "missed, with a mean error in a change of 0.92 eV, against a bar of 0.35 and 1.76 for predicting no change", "least_change_taken_as_resolved": "0.95 eV"}, "conduction offset": {"bar": "missed, with a mean error in a change of 0.70 eV, against a bar of 0.35 and 1.42 for predicting no change", "least_change_taken_as_resolved": "0.95 eV"}}}, "known_limit": "Our DFT code often warns that a k-mesh, which is shifted off Γ, lacks the crystal's symmetry. For 107 bulk crystals with that warning, the HSE06 gaps were within 0.1 eV of VASP's. Its effect on the slabs is untested.", "warnings": ["Nothing tests how far the two crystals would react in time, or whether this interface could be grown. Other faces, endings or oxygen contents can give very different values."], "caution": "Some of these results are doubtful; see the notes after them.", "substrate": {"formula": "GeO2", "space_group": "P3_121", "lattice_lengths_A": [4.927, 4.927, 5.651], "face": "(10-11)", "cells_in_the_ending": 1, "outer_planes_before_relaxing": "O, GeO at 0.9 Å, GeO₂ at 1.3 Å, GeO at 1.8 Å", "on_the_relaxed_bare_face": "each element's outermost atom lies at a depth of 0.0 Å for O and 1.1 Å for Ge", "hse06_gap_eV": 5.43, "r2scan_rvv10_gap_without_spin_orbit_coupling_eV": 4.14, "spin_orbit_coupling_included": true, "bare_ionisation_energy_eV": 9.5, "bare_electron_affinity_eV": 4.06}, "film": {"formula": "BAs", "space_group": "F-43m", "lattice_lengths_A": [4.78, 4.78, 4.78], "face": "(110)", "cells_in_the_ending": 1, "outer_planes_before_relaxing": "BAs, BAs at 1.7 Å", "on_the_relaxed_bare_face": "each element's outermost atom lies at a depth of 0.0 Å for As and 0.5 Å for B", "note": "The lattice lengths are the unstrained crystal's, and the bare levels the strained film's.", "hse06_gap_eV": 1.75, "r2scan_rvv10_gap_without_spin_orbit_coupling_eV": 1.34, "spin_orbit_coupling_included": true, "bare_ionisation_energy_eV": 5.69, "bare_electron_affinity_eV": 3.94}, "fit": "4 cells of BAs(110) on 2 of GeO₂(10-11), with [001] along [1-210], in 69.8 Å² and 220 atoms; the film is strained by +4.7% and +3.1% in the plane and −0.8% along its normal", "values": {"valence_offset_eV": 3.7, "conduction_offset_eV": 0.03, "work_of_separation_J_per_m2": 1.08, "shortest_distance_across_A": 1.4, "interface_dipole_eV": -0.13, "alignment": "between types I and II, as the two conduction edges are nearly level"}, "standard_errors": {}, "definitions": {"valence_offset_eV": "The film's valence edge less the substrate's.", "conduction_offset_eV": "The film's conduction edge less the substrate's.", "work_of_separation_J_per_m2": "The energy to part the interface into two relaxed slabs, with the film still strained.", "shortest_distance_across_A": "The shortest distance between an atom of the substrate and one of the film.", "interface_dipole_eV": "How far joining raises the film's levels against the substrate's, from where a common vacuum level puts them."}, "search": ["the learned potential PET-MAD, with D3's dispersion, relaxed 32 placings, and has a work of separation of 1.35 J/m² for this one, against its own bare slabs", "GeO₂ ends, before relaxing and in one cell of its face, in O, GeO at 0.9 Å, GeO₂ at 1.3 Å, GeO at 1.8 Å", "BAs ends, before relaxing and in one cell of its face, in BAs, BAs at 1.7 Å"], "other_endings": [], "bonding": "shortest distance across 1.40 Å (B–O, the film's atom first); contacts within 1.17 times their covalent radii and 0.7 Å of both atoms' shortest: B–O 2.9 per nm² at 1.40–1.43 Å, As–Ge 2.9 per nm² at 2.50–2.51 Å", "structure": {"cell_A": [[4.927, 0.0, 0.0], [0.0, 14.162, 0.0], [0.0, 0.0, 57.6]], "symbols": "O O Ge O Ge O Ge O O O O Ge O Ge O Ge O O O O Ge O Ge O Ge O O O O Ge O Ge O Ge O O O O Ge O Ge O Ge O O O O Ge O Ge O Ge O O O O Ge O Ge O Ge O O O O Ge O Ge O Ge O O O O Ge O Ge O Ge O O O O Ge O Ge O Ge O O O O Ge O Ge O Ge O O O O Ge O Ge O Ge O O B As B As B As B As B As B As B As B As B As B As B As B As B As B As B As B As B As B As B As B As B As B As B As B As B As B As B As B As B As B As B As B As B As B As B As B As B As B As B As B As B As B As B As B As B As B As B As B As B As B As B As B As B As B As B As B As", "substrate_atoms": 108, "positions_from_the_learned_potential_A": [[1.52, 1.93, 7.29], [4.48, 4.03, 8.0], [3.96, 14.14, 9.39], [2.32, 5.78, 8.59], [0.6, 2.66, 8.44], [4.75, 6.81, 9.14], [3.93, 5.26, 9.04], [4.39, 1.62, 9.45], [1.4, 3.35, 9.93], [3.9, 4.8, 10.75], [1.8, 6.72, 11.34], [1.16, 2.75, 11.52], [2.0, 1.22, 11.82], [2.81, 5.28, 11.98], [4.5, 2.46, 12.21], [3.62, 1.0, 12.41], [1.73, 4.05, 12.55], [3.76, 5.78, 13.34], [3.76, 0.46, 14.05], [1.73, 2.19, 14.84], [3.56, 5.3, 15.01], [4.37, 3.77, 15.3], [2.73, 0.87, 15.4], [1.91, 5.05, 15.49], [1.1, 3.52, 15.78], [4.19, 6.62, 15.96], [3.76, 1.27, 16.75], [1.3, 3.04, 17.46], [4.19, 4.77, 18.24], [3.56, 0.79, 18.42], [1.91, 6.34, 18.71], [0.26, 3.44, 18.8], [1.91, 0.54, 18.9], [3.56, 6.09, 19.19], [4.19, 2.12, 19.36], [1.3, 3.85, 20.15], [3.76, 5.61, 20.86], [4.13, 0.26, 21.59], [1.12, 3.37, 21.82], [1.91, 1.85, 22.16], [2.83, 5.96, 22.29], [4.4, 3.11, 22.34], [3.58, 1.59, 22.58], [1.79, 4.65, 22.78], [4.06, 6.16, 23.52], [3.79, 1.04, 24.25], [1.92, 2.82, 25.32], [3.86, 5.81, 25.21], [4.67, 4.44, 25.97], [2.86, 1.4, 25.66], [2.16, 5.61, 25.53], [1.47, 4.2, 26.3], [1.67, 0.19, 26.11], [4.09, 1.78, 26.92], [3.99, 9.01, 7.29], [2.02, 11.11, 8.0], [1.49, 7.06, 9.39], [4.78, 12.87, 8.59], [3.07, 9.74, 8.44], [2.28, 13.89, 9.14], [1.46, 12.34, 9.04], [1.93, 8.7, 9.45], [3.87, 10.43, 9.93], [1.43, 11.88, 10.75], [4.27, 13.8, 11.34], [3.62, 9.83, 11.52], [4.47, 8.3, 11.82], [0.34, 12.36, 11.98], [2.04, 9.54, 12.21], [1.15, 8.08, 12.41], [4.19, 11.13, 12.55], [1.3, 12.86, 13.34], [1.3, 7.54, 14.05], [4.19, 9.28, 14.84], [1.1, 12.38, 15.01], [1.91, 10.85, 15.3], [0.26, 7.95, 15.4], [4.37, 12.13, 15.49], [3.56, 10.6, 15.78], [1.73, 13.71, 15.96], [1.3, 8.36, 16.75], [3.76, 10.12, 17.46], [1.73, 11.85, 18.24], [1.1, 7.87, 18.42], [4.37, 13.42, 18.71], [2.73, 10.52, 18.8], [4.37, 7.62, 18.9], [1.1, 13.17, 19.19], [1.73, 9.2, 19.36], [3.76, 10.93, 20.15], [1.3, 12.69, 20.86], [1.83, 7.37, 22.01], [3.61, 10.43, 21.82], [4.43, 8.93, 22.25], [0.21, 13.11, 22.15], [1.95, 10.22, 22.31], [1.15, 8.76, 22.8], [4.21, 11.77, 22.76], [1.13, 13.62, 23.53], [1.25, 8.6, 24.56], [3.77, 10.0, 25.15], [0.83, 13.13, 25.17], [1.59, 11.57, 25.39], [4.9, 8.79, 25.72], [4.14, 12.83, 25.81], [3.16, 11.35, 26.09], [4.37, 7.19, 26.11], [0.2, 9.31, 27.4], [1.21, 0.31, 49.83], [0.23, 12.7, 50.31], [3.93, 12.69, 48.57], [2.77, 0.3, 48.57], [1.46, 0.3, 46.88], [0.24, 12.69, 46.88], [3.93, 12.69, 45.21], [2.72, 0.3, 45.21], [1.47, 0.3, 43.53], [0.25, 12.69, 43.53], [3.93, 12.69, 41.85], [2.72, 0.3, 41.85], [1.47, 0.3, 40.18], [0.25, 12.69, 40.18], [3.93, 12.69, 38.5], [2.72, 0.3, 38.5], [1.47, 0.3, 36.82], [0.25, 12.69, 36.82], [3.93, 12.69, 35.15], [2.72, 0.3, 35.15], [1.47, 0.3, 33.47], [0.25, 12.69, 33.47], [3.92, 12.68, 31.82], [2.7, 0.31, 31.83], [1.39, 0.31, 30.21], [0.33, 12.69, 30.17], [3.74, 12.7, 28.91], [2.72, 0.19, 28.74], [1.21, 3.85, 49.83], [0.23, 2.07, 50.31], [3.93, 2.07, 48.57], [2.77, 3.84, 48.57], [1.46, 3.84, 46.88], [0.24, 2.07, 46.88], [3.93, 2.07, 45.21], [2.72, 3.84, 45.21], [1.47, 3.84, 43.53], [0.25, 2.07, 43.53], [3.93, 2.07, 41.85], [2.72, 3.84, 41.85], [1.47, 3.84, 40.18], [0.25, 2.07, 40.18], [3.93, 2.07, 38.5], [2.72, 3.84, 38.5], [1.47, 3.84, 36.82], [0.25, 2.07, 36.82], [3.93, 2.07, 35.15], [2.72, 3.84, 35.15], [1.47, 3.84, 33.47], [0.25, 2.07, 33.47], [3.91, 2.07, 31.75], [2.69, 3.84, 31.78], [1.39, 3.84, 30.11], [0.2, 2.07, 30.01], [3.76, 1.93, 28.26], [2.65, 3.89, 28.48], [1.21, 7.39, 49.83], [0.23, 5.62, 50.31], [3.93, 5.61, 48.57], [2.77, 7.38, 48.57], [1.46, 7.38, 46.88], [0.24, 5.61, 46.88], [3.93, 5.61, 45.21], [2.72, 7.38, 45.21], [1.47, 7.38, 43.53], [0.25, 5.61, 43.53], [3.93, 5.61, 41.85], [2.72, 7.38, 41.85], [1.47, 7.38, 40.18], [0.25, 5.61, 40.18], [3.93, 5.61, 38.5], [2.72, 7.38, 38.5], [1.47, 7.38, 36.82], [0.25, 5.61, 36.82], [3.93, 5.61, 35.15], [2.72, 7.38, 35.15], [1.47, 7.38, 33.47], [0.25, 5.61, 33.47], [3.92, 5.62, 31.8], [2.72, 7.38, 31.8], [1.53, 7.4, 30.12], [0.27, 5.63, 30.1], [3.64, 5.7, 28.8], [2.75, 7.43, 28.4], [1.21, 10.93, 49.83], [0.23, 9.16, 50.31], [3.93, 9.15, 48.57], [2.77, 10.92, 48.57], [1.46, 10.92, 46.88], [0.24, 9.15, 46.88], [3.93, 9.15, 45.21], [2.72, 10.92, 45.21], [1.47, 10.92, 43.53], [0.25, 9.15, 43.53], [3.93, 9.15, 41.85], [2.72, 10.92, 41.85], [1.47, 10.92, 40.18], [0.25, 9.15, 40.18], [3.93, 9.15, 38.5], [2.72, 10.92, 38.5], [1.47, 10.92, 36.82], [0.25, 9.15, 36.82], [3.93, 9.15, 35.15], [2.72, 10.92, 35.15], [1.47, 10.92, 33.47], [0.25, 9.15, 33.47], [3.95, 9.14, 31.8], [2.74, 10.91, 31.79], [1.48, 10.89, 30.11], [0.32, 9.13, 30.18], [4.19, 9.13, 28.44], [2.93, 10.9, 28.51]], "relaxed_positions_A": [[1.52, 1.93, 7.29], [4.48, 4.03, 8.0], [3.96, 14.14, 9.39], [2.32, 5.78, 8.59], [0.6, 2.66, 8.44], [4.75, 6.81, 9.14], [3.93, 5.26, 9.04], [4.39, 1.62, 9.45], [1.4, 3.35, 9.93], [3.9, 4.8, 10.75], [1.8, 6.72, 11.34], [1.16, 2.75, 11.52], [2.0, 1.22, 11.82], [2.81, 5.28, 11.98], [4.5, 2.46, 12.21], [3.62, 1.0, 12.41], [1.73, 4.05, 12.55], [3.76, 5.78, 13.34], [3.76, 0.46, 14.05], [1.73, 2.19, 14.84], [3.56, 5.3, 15.01], [4.37, 3.77, 15.3], [2.73, 0.87, 15.4], [1.91, 5.05, 15.49], [1.1, 3.52, 15.78], [4.19, 6.62, 15.96], [3.76, 1.27, 16.75], [1.3, 3.04, 17.46], [4.19, 4.77, 18.24], [3.56, 0.79, 18.42], [1.91, 6.34, 18.71], [0.26, 3.44, 18.8], [1.91, 0.54, 18.9], [3.56, 6.09, 19.19], [4.19, 2.12, 19.36], [1.3, 3.85, 20.15], [3.76, 5.61, 20.86], [4.13, 0.27, 21.58], [1.12, 3.37, 21.83], [1.91, 1.84, 22.14], [2.83, 5.97, 22.3], [4.39, 3.11, 22.32], [3.58, 1.58, 22.58], [1.79, 4.66, 22.78], [4.08, 6.17, 23.51], [3.82, 1.05, 24.24], [1.99, 2.88, 25.29], [3.89, 5.82, 25.21], [4.7, 4.46, 25.98], [2.88, 1.43, 25.66], [2.18, 5.64, 25.5], [1.5, 4.23, 26.31], [1.59, 0.28, 26.0], [4.11, 1.78, 26.93], [3.99, 9.01, 7.29], [2.02, 11.11, 8.0], [1.49, 7.06, 9.39], [4.78, 12.87, 8.59], [3.07, 9.74, 8.44], [2.28, 13.89, 9.14], [1.46, 12.34, 9.04], [1.93, 8.7, 9.45], [3.87, 10.43, 9.93], [1.43, 11.88, 10.75], [4.27, 13.8, 11.34], [3.62, 9.83, 11.52], [4.47, 8.3, 11.82], [0.34, 12.36, 11.98], [2.04, 9.54, 12.21], [1.15, 8.08, 12.41], [4.19, 11.13, 12.55], [1.3, 12.86, 13.34], [1.3, 7.54, 14.05], [4.19, 9.28, 14.84], [1.1, 12.38, 15.01], [1.91, 10.85, 15.3], [0.26, 7.95, 15.4], [4.37, 12.13, 15.49], [3.56, 10.6, 15.78], [1.73, 13.71, 15.96], [1.3, 8.36, 16.75], [3.76, 10.12, 17.46], [1.73, 11.85, 18.24], [1.1, 7.87, 18.42], [4.37, 13.42, 18.71], [2.73, 10.52, 18.8], [4.37, 7.62, 18.9], [1.1, 13.17, 19.19], [1.73, 9.2, 19.36], [3.76, 10.93, 20.15], [1.3, 12.69, 20.86], [1.83, 7.37, 22.0], [3.59, 10.42, 21.83], [4.42, 8.92, 22.23], [0.2, 13.1, 22.15], [1.92, 10.21, 22.28], [1.13, 8.75, 22.81], [4.18, 11.77, 22.75], [1.16, 13.56, 23.51], [1.25, 8.63, 24.55], [3.75, 10.01, 25.13], [0.81, 13.14, 25.16], [1.55, 11.58, 25.46], [4.9, 8.84, 25.74], [4.1, 12.85, 25.77], [3.16, 11.36, 26.11], [4.39, 7.22, 26.09], [0.21, 9.36, 27.4], [1.24, 0.3, 49.84], [0.25, 12.69, 50.32], [3.95, 12.69, 48.58], [2.79, 0.3, 48.59], [1.48, 0.3, 46.89], [0.26, 12.69, 46.9], [3.95, 12.69, 45.22], [2.74, 0.3, 45.22], [1.49, 0.3, 43.55], [0.27, 12.69, 43.55], [3.95, 12.69, 41.87], [2.74, 0.3, 41.87], [1.49, 0.3, 40.19], [0.27, 12.69, 40.19], [3.95, 12.69, 38.52], [2.74, 0.3, 38.52], [1.49, 0.3, 36.84], [0.27, 12.69, 36.84], [3.95, 12.69, 35.16], [2.74, 0.3, 35.16], [1.49, 0.3, 33.49], [0.27, 12.69, 33.49], [3.93, 12.68, 31.83], [2.73, 0.32, 31.84], [1.44, 0.3, 30.23], [0.37, 12.69, 30.21], [3.76, 12.72, 29.0], [2.64, 0.14, 28.6], [1.24, 3.84, 49.84], [0.25, 2.07, 50.32], [3.95, 2.07, 48.58], [2.79, 3.84, 48.59], [1.48, 3.84, 46.89], [0.26, 2.07, 46.9], [3.95, 2.07, 45.22], [2.74, 3.84, 45.22], [1.49, 3.84, 43.55], [0.27, 2.07, 43.55], [3.95, 2.07, 41.87], [2.74, 3.84, 41.87], [1.49, 3.84, 40.19], [0.27, 2.07, 40.19], [3.95, 2.07, 38.52], [2.74, 3.84, 38.52], [1.49, 3.84, 36.84], [0.27, 2.07, 36.84], [3.95, 2.07, 35.16], [2.74, 3.84, 35.16], [1.49, 3.84, 33.49], [0.27, 2.07, 33.49], [3.94, 2.07, 31.77], [2.72, 3.84, 31.79], [1.41, 3.83, 30.13], [0.22, 2.05, 30.02], [3.78, 1.86, 28.28], [2.68, 3.89, 28.5], [1.24, 7.38, 49.84], [0.25, 5.61, 50.32], [3.95, 5.61, 48.58], [2.79, 7.38, 48.59], [1.48, 7.38, 46.89], [0.26, 5.61, 46.9], [3.95, 5.61, 45.22], [2.74, 7.38, 45.22], [1.49, 7.38, 43.55], [0.27, 5.61, 43.55], [3.95, 5.61, 41.87], [2.74, 7.38, 41.87], [1.49, 7.38, 40.19], [0.27, 5.61, 40.19], [3.95, 5.61, 38.52], [2.74, 7.38, 38.52], [1.49, 7.38, 36.84], [0.27, 5.61, 36.84], [3.95, 5.61, 35.16], [2.74, 7.38, 35.16], [1.49, 7.38, 33.49], [0.27, 5.61, 33.49], [3.93, 5.61, 31.82], [2.75, 7.37, 31.82], [1.56, 7.39, 30.13], [0.29, 5.63, 30.12], [3.65, 5.72, 28.82], [2.74, 7.45, 28.34], [1.24, 10.93, 49.84], [0.25, 9.15, 50.32], [3.95, 9.15, 48.58], [2.79, 10.92, 48.59], [1.48, 10.92, 46.89], [0.26, 9.15, 46.9], [3.95, 9.15, 45.22], [2.74, 10.92, 45.22], [1.49, 10.92, 43.55], [0.27, 9.15, 43.55], [3.95, 9.15, 41.87], [2.74, 10.92, 41.87], [1.49, 10.92, 40.19], [0.27, 9.15, 40.19], [3.95, 9.15, 38.52], [2.74, 10.92, 38.52], [1.49, 10.92, 36.84], [0.27, 9.15, 36.84], [3.95, 9.15, 35.16], [2.74, 10.92, 35.16], [1.49, 10.92, 33.49], [0.27, 9.15, 33.49], [3.98, 9.14, 31.82], [2.77, 10.9, 31.81], [1.5, 10.89, 30.14], [0.34, 9.12, 30.19], [4.2, 9.13, 28.45], [2.96, 10.9, 28.56]], "largest_force_eV_per_A": 0.061}, "notes_on_the_results": {"warnings": ["Alone, the slab of GeO₂ has states deep in its gap, as a face that isn't fully reconstructed does. Its bare levels, the dipole and the work may therefore be far from a real surface's, and so may the line-up where the crystals hardly bond.", "In the slab of BAs, the elements' potentials have shifted from the bulk's by amounts that differ by 0.25 eV, and their mean places its edges.", "The joined cell has rearranged, moving an atom of O in GeO₂ by 1.2 Å, and another search could end elsewhere.", "Alone, the slab of GeO₂ has rearranged, moving an atom of O by 2.0 Å. Its bare levels are that slab's, and the work is measured against it.", "The method joins the film to the table's slab again only where under 0.5 J/m² of work is left, so this joined cell is the search's own, and may not be the lowest. A lower one would have a higher work, and could have another line-up and dipole.", "The comparison with measurements had each search's own bare slabs and joined cell, so it doesn't test a work that is found this way."]}, "run_times": ["structure search with the learned potential PET-MAD and D3 (220 atoms): 907 s on 16 vCPUs (AMD EPYC).", "r²SCAN+rVV10 potentials and edges of a bulk crystal in our DFT code, 2 runs (2 to 9 atoms): 4 s each on 16 vCPUs (AMD EPYC).", "HSE06 band edges of a bulk crystal in our DFT code, 2 runs (2 to 9 atoms): 8 to 9 s each on 16 vCPUs (AMD EPYC, Intel Xeon).", "r²SCAN+rVV10 relaxation of a slab in our DFT code, 3 runs (108 to 220 atoms): 106 to 705 s each on 16 vCPUs (AMD EPYC).", "r²SCAN+rVV10 single point of a slab in our DFT code, 3 runs (108 to 220 atoms): 57 to 555 s each on 16 vCPUs (AMD EPYC, Intel Xeon).", "r²SCAN+rVV10 single point of the table's slab in our DFT code (108 atoms): 56 s on 16 vCPUs (AMD EPYC).", "HSE06 band edges of GeO₂, at listed points and over the zone, in our DFT code (9 atoms): 12 s on 16 vCPUs (Intel Xeon).", "HSE06 band edges of BAs, at listed points and over the zone, in our DFT code (2 atoms): 9 s on 16 vCPUs (AMD EPYC)."]}